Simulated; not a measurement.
{"material": "P2₁3 PdGa(100) on R-3 CaMgC₂O₆(10-14)", "family": "metals on semiconductors and insulators", "design": {"substrate": "CaMgC2O6", "film": "PdGa", "fit": 1}, "method": "One abrupt interface between two stoichiometric slabs in vacuum, at 0 K, with the film strained to the substrate. Indices are on the axes of each space group's standard setting. Each crystal was relaxed beforehand in r²SCAN+rVV10 in VASP. The learned potential PET-MAD ranked its faces and endings, and with D3 chose the arrangement, and but for magnetic metals and some other magnets set the film's thinning and inner displacements and each slab's far face, which DFT holds as they are. r²SCAN+rVV10 in our DFT code (PAW, 480 eV, dipole correction) relaxed up to 6 Å on each side of the interface, and the same atoms of each slab alone, for up to three pairs of endings. The values are those of the pair with the highest work of separation less the cost of its two cuts, which is the potential's less what the bare slabs gain in DFT. Band edges are those of the unstrained bulk crystals in HSE06, plus any spin–orbit shift from r²SCAN in VASP, lined up by the atoms' potentials in each slab's middle, and followed to the interface along any field there.", "check_against_measurements": {"summary": "The barriers were compared with published measurements on 249 pairs, whatever face was measured and with a pair's two barriers related by its measured gap, and were 0.45 eV off for electrons and 0.53 for holes (root mean square), with the largest misses on wide gaps. Their differences between two substrates under one metal beat predicting none, though for electrons only narrowly without the gaps of over 5 eV, but those between two metals on one substrate didn't: they were 0.44 eV off against 0.38, though 70% of those measured at 0.2 eV or more had the right sign. The works were compared with those of 62 pairs, mostly from liquid drops on ceramics or glass and then raised by 28% (the median by which the solid metals' calculated surface energies exceed their liquids' measured surface tensions), and were 0.76 J/m² too high on average, most of all on nitrides, SiC and diamond, and their differences were worse than predicting none (1.04 against 0.54 J/m²). The dipole is unchecked. Where two metals' barriers were calculated to differ by 0.65 eV or more, the measured difference was typically a third of that, so a ranking of metals is the calculation's, and may not hold in real contacts. The 25 electron barriers that were calculated at 0.6 eV or less, with 1.5 eV or more for holes, were 0.5 eV too low on average. About a fifth of the library was added after this comparison: most of its magnets, ordered alloys and semimetals, every crystal of over 24 atoms, and those with Pr, Nd or a noble gas. Eleven electron barriers with those metals, seven of them Cr's, were then 0.77 eV off, or 0.43 without Cr on BN, which was 2.2 eV too low. Three more were stopped unfinished.", "properties": {"electron barrier": {"bar": "missed, with an error in a change of substrate of 0.63 eV, against a bar of 0.40 and 1.31 for predicting no change", "least_change_taken_as_resolved": "0.65 eV"}, "hole barrier": {"bar": "missed, with an error in a change of substrate of 0.80 eV, against a bar of 0.40 and 1.71 for predicting no change", "least_change_taken_as_resolved": "0.8 eV"}}, "failed": {"a barrier's change between two metals on one substrate": "an error of 0.44 eV, against a bar of 0.40 and 0.38 for predicting no change", "work of separation": "an error in a change of 1.04 J/m², against a bar of 0.45 and 0.54 for predicting no change"}}, "known_limit": "Against measurements of liquid metals on crystals with a gap, this method's works of separation did worse than predicting no change. They are those of ideal, clean faces, and can be many times the measured ones, above all on diamond, SiC and nitrides. Our DFT code often warns that a k-mesh, which is shifted off Γ, lacks the crystal's symmetry. For 107 bulk crystals with that warning, the HSE06 gaps were within 0.1 eV of VASP's. Its effect on the slabs is untested.", "warnings": ["Nothing tests how far the two crystals would react in time, or whether this interface could be grown. Other faces, endings or oxygen contents can give very different values."], "substrate": {"formula": "CaMgC2O6", "space_group": "R-3", "lattice_lengths_A": [4.799, 4.799, 15.788], "face": "(10-14)", "cells_in_the_ending": 1, "outer_planes_before_relaxing": "O₂, CaMgC₂O₂ at 0.9 Å, O₂ at 1.7 Å, O₂ at 3.0 Å", "on_the_relaxed_bare_face": "each element's outermost atom lies at a depth of 0.0 Å for O, 0.6 Å for C, 0.8 Å for Ca and 0.9 Å for Mg", "hse06_gap_eV": 7.2, "r2scan_rvv10_gap_without_spin_orbit_coupling_eV": 5.84, "spin_orbit_coupling_included": false, "bare_ionisation_energy_eV": 7.98, "bare_electron_affinity_eV": 0.78}, "film": {"formula": "PdGa", "space_group": "P2_13", "lattice_lengths_A": [4.889, 4.889, 4.889], "face": "(100)", "cells_in_the_ending": 1, "outer_planes_before_relaxing": "PdGa, PdGa at 1.0 Å, PdGa at 2.5 Å", "on_the_relaxed_bare_face": "each element's outermost atom lies at a depth of 0.0 Å for Ga and 0.0 Å for Pd", "note": "The lattice lengths are the unstrained crystal's, and the bare levels the strained film's.", "bare_work_function_eV": 4.56}, "fit": "3 cells of PdGa(100) on 2 of CaMgC₂O₆(10-14), with [010] along [1-210], in 73.4 Å² and 200 atoms; the film is strained by +4.2% and −1.8% in the plane and −0.9% along its normal", "values": {"electron_barrier_eV": 3.08, "hole_barrier_eV": 4.12, "work_of_separation_J_per_m2": 0.54, "shortest_distance_across_A": 2.24, "interface_dipole_eV": 0.7}, "standard_errors": {}, "definitions": {"electron_barrier_eV": "The substrate's conduction edge less the Fermi level.", "hole_barrier_eV": "The Fermi level less the substrate's valence edge.", "work_of_separation_J_per_m2": "The energy to part the interface into two relaxed slabs, with the film still strained.", "shortest_distance_across_A": "The shortest distance between an atom of the substrate and one of the film.", "interface_dipole_eV": "How far joining raises the film's levels against the substrate's, from where a common vacuum level puts them."}, "search": ["the learned potential PET-MAD, with D3's dispersion, relaxed 32 placings, and has a work of separation of 0.62 J/m² for this one", "CaMgC₂O₆ ends, before relaxing and in one cell of its face, in O₂, CaMgC₂O₂ at 0.9 Å, O₂ at 1.7 Å, O₂ at 3.0 Å", "PdGa ends, before relaxing and in one cell of its face, in PdGa, PdGa at 1.0 Å, PdGa at 2.5 Å", "PdGa is chiral, and the search may have laid it in either hand"], "other_endings": [], "bonding": "shortest distance across 2.24 Å (Ga–O, the film's atom first); contacts within 1.17 times their covalent radii and 0.7 Å of both atoms' shortest: Pd–O 1.4 per nm² at 2.39 Å, Pd–Ca 2.7 per nm² at 3.16–3.63 Å", "structure": {"cell_A": [[4.799, 0.0, 0.0], [0.0, 15.284, 0.0], [0.0, 0.0, 44.8]], "symbols": "O O C O Ca Mg O C O O O O C O Ca Mg O C O O O O C O Ca Mg O C O O O O C O Ca Mg O C O O O O C O Ca Mg O C O O O O C O Ca Mg O C O O O O C O Ca Mg O C O O O O C O Ca Mg O C O O O O C O Ca Mg O C O O O O C O Ca Mg O C O O O O C O Ca Mg O C O O O O C O Ca Mg O C O O O O C O Ca Mg O C O O O O C O Ca Mg O C O O Pd Ga Ga Pd Pd Ga Ga Pd Pd Ga Ga Pd Pd Ga Ga Pd Pd Ga Ga Pd Pd Ga Ga Pd Pd Ga Ga Pd Pd Ga Ga Pd Pd Ga Ga Pd Pd Ga Ga Pd Pd Ga Ga Pd Pd Ga Ga Pd Pd Ga Ga Pd Pd Ga Ga Pd Pd Ga Ga Pd", "substrate_atoms": 140, "positions_from_the_learned_potential_A": [[1.96, 5.86, 6.79], [3.33, 2.17, 6.93], [2.48, 6.81, 7.44], [1.22, 2.72, 7.46], [0.04, 4.79, 7.58], [0.03, 1.05, 7.7], [3.77, 6.94, 7.47], [2.5, 2.84, 7.62], [1.75, 7.63, 8.14], [2.93, 3.7, 8.49], [4.31, 1.31, 9.63], [0.77, 5.15, 9.78], [0.02, 2.21, 10.4], [3.53, 5.79, 10.4], [2.37, 0.21, 10.43], [2.41, 4.05, 10.43], [1.29, 2.31, 10.49], [0.0, 5.87, 10.52], [4.05, 2.96, 11.1], [0.52, 6.71, 11.34], [1.89, 4.35, 12.43], [3.17, 0.5, 12.67], [2.4, 5.22, 13.23], [1.12, 1.14, 13.28], [4.8, 3.23, 13.31], [4.8, 7.05, 13.31], [3.68, 5.32, 13.34], [2.4, 1.24, 13.4], [1.63, 5.96, 13.95], [2.91, 2.11, 14.2], [4.29, 7.36, 15.29], [0.77, 3.51, 15.54], [4.8, 0.59, 16.09], [3.52, 4.15, 16.15], [2.4, 6.24, 16.18], [2.4, 2.42, 16.18], [1.28, 0.69, 16.21], [4.8, 4.25, 16.26], [4.03, 1.33, 16.82], [0.51, 5.12, 17.06], [1.89, 2.74, 18.15], [3.17, 6.53, 18.4], [2.4, 3.61, 18.95], [1.12, 7.17, 19.01], [4.8, 1.61, 19.04], [4.8, 5.44, 19.04], [3.68, 3.7, 19.07], [2.4, 7.27, 19.12], [1.63, 4.34, 19.68], [2.91, 0.49, 19.93], [4.29, 5.78, 21.04], [0.75, 1.86, 21.28], [0.02, 6.63, 21.85], [3.51, 2.5, 21.89], [2.42, 4.61, 21.86], [2.4, 0.77, 21.91], [1.3, 6.7, 21.97], [4.78, 2.61, 21.97], [4.07, 7.37, 22.58], [0.49, 3.53, 22.73], [1.84, 1.15, 23.87], [3.06, 4.91, 24.19], [2.31, 2.02, 24.69], [0.99, 5.52, 24.77], [4.79, 0.08, 24.9], [4.72, 3.82, 24.64], [3.58, 2.13, 24.86], [2.26, 5.74, 24.78], [1.48, 2.74, 25.36], [2.69, 6.8, 25.35], [1.96, 13.5, 6.79], [3.33, 9.82, 6.93], [2.48, 14.45, 7.44], [1.22, 10.36, 7.46], [0.04, 12.43, 7.58], [0.03, 8.69, 7.7], [3.77, 14.59, 7.47], [2.5, 10.48, 7.62], [1.75, 15.28, 8.14], [2.93, 11.34, 8.49], [4.31, 8.95, 9.63], [0.77, 12.79, 9.78], [0.02, 9.85, 10.4], [3.53, 13.43, 10.4], [2.37, 7.85, 10.43], [2.41, 11.69, 10.43], [1.29, 9.96, 10.49], [0.0, 13.51, 10.52], [4.05, 10.6, 11.1], [0.52, 14.35, 11.34], [1.89, 11.99, 12.43], [3.17, 8.14, 12.67], [2.4, 12.86, 13.23], [1.12, 8.78, 13.28], [4.8, 10.87, 13.31], [4.8, 14.69, 13.31], [3.68, 12.96, 13.34], [2.4, 8.88, 13.4], [1.63, 13.6, 13.95], [2.91, 9.75, 14.2], [4.29, 15.01, 15.29], [0.77, 11.16, 15.54], [4.8, 8.23, 16.09], [3.52, 11.8, 16.15], [2.4, 13.89, 16.18], [2.4, 10.06, 16.18], [1.28, 8.33, 16.21], [4.8, 11.89, 16.26], [4.03, 8.97, 16.82], [0.51, 12.76, 17.06], [1.89, 10.38, 18.15], [3.17, 14.17, 18.4], [2.4, 11.25, 18.95], [1.12, 14.81, 19.01], [4.8, 9.26, 19.04], [4.8, 13.08, 19.04], [3.68, 11.35, 19.07], [2.4, 14.91, 19.12], [1.63, 11.99, 19.68], [2.91, 8.14, 19.93], [4.29, 13.42, 21.06], [0.79, 9.59, 21.26], [0.0, 14.24, 21.91], [3.54, 10.18, 21.88], [2.42, 12.25, 21.87], [2.42, 8.43, 21.85], [1.28, 14.31, 22.04], [0.01, 10.3, 21.98], [4.04, 14.95, 22.66], [0.49, 11.19, 22.79], [1.82, 8.85, 23.74], [3.02, 12.45, 24.3], [2.33, 9.58, 24.64], [1.0, 13.1, 25.0], [0.01, 7.66, 24.8], [4.74, 11.38, 24.72], [3.59, 9.7, 24.81], [2.28, 13.27, 24.94], [1.51, 10.16, 25.47], [2.78, 14.31, 25.51], [4.45, 14.92, 37.95], [3.6, 12.44, 38.01], [2.03, 14.82, 37.26], [1.17, 12.31, 37.11], [3.55, 11.27, 35.65], [4.5, 13.85, 35.65], [1.21, 11.3, 34.75], [2.14, 13.79, 34.7], [4.56, 14.84, 33.31], [3.61, 12.23, 33.26], [2.11, 14.79, 32.35], [1.16, 12.3, 32.32], [3.55, 11.26, 30.88], [4.52, 13.85, 30.84], [1.17, 11.29, 29.97], [2.18, 13.83, 29.93], [4.58, 14.86, 28.47], [3.57, 12.24, 28.34], [2.18, 14.93, 27.57], [1.12, 12.37, 27.7], [4.45, 4.73, 37.95], [3.6, 2.25, 38.01], [2.03, 4.63, 37.26], [1.17, 2.12, 37.11], [3.55, 1.08, 35.65], [4.5, 3.66, 35.65], [1.21, 1.11, 34.75], [2.14, 3.6, 34.7], [4.56, 4.65, 33.31], [3.61, 2.04, 33.26], [2.12, 4.61, 32.35], [1.17, 2.09, 32.33], [3.58, 1.05, 30.9], [4.52, 3.64, 30.87], [1.22, 1.13, 29.94], [2.18, 3.58, 29.97], [4.6, 4.61, 28.49], [3.7, 2.06, 28.36], [2.2, 4.73, 27.7], [1.28, 2.1, 27.6], [4.45, 9.83, 37.95], [3.6, 7.34, 38.01], [2.03, 9.73, 37.26], [1.17, 7.21, 37.11], [3.55, 6.18, 35.65], [4.5, 8.75, 35.65], [1.21, 6.2, 34.75], [2.14, 8.69, 34.7], [4.56, 9.75, 33.31], [3.61, 7.14, 33.26], [2.11, 9.69, 32.35], [1.16, 7.21, 32.31], [3.58, 6.15, 30.88], [4.5, 8.75, 30.85], [1.22, 6.2, 29.97], [2.15, 8.74, 29.93], [4.49, 9.74, 28.46], [3.8, 7.18, 28.37], [2.04, 9.93, 27.55], [1.38, 7.24, 27.63]], "relaxed_positions_A": [[1.96, 5.86, 6.79], [3.33, 2.17, 6.93], [2.48, 6.81, 7.44], [1.22, 2.72, 7.46], [0.04, 4.79, 7.58], [0.03, 1.05, 7.7], [3.77, 6.94, 7.47], [2.5, 2.84, 7.62], [1.75, 7.63, 8.14], [2.93, 3.7, 8.49], [4.31, 1.31, 9.63], [0.77, 5.15, 9.78], [0.02, 2.21, 10.4], [3.53, 5.79, 10.4], [2.37, 0.21, 10.43], [2.41, 4.05, 10.43], [1.29, 2.31, 10.49], [0.0, 5.87, 10.52], [4.05, 2.96, 11.1], [0.52, 6.71, 11.34], [1.89, 4.35, 12.43], [3.17, 0.5, 12.67], [2.4, 5.22, 13.23], [1.12, 1.14, 13.28], [4.8, 3.23, 13.31], [4.8, 7.05, 13.31], [3.68, 5.32, 13.34], [2.4, 1.24, 13.4], [1.63, 5.96, 13.95], [2.91, 2.11, 14.2], [4.29, 7.36, 15.29], [0.77, 3.51, 15.54], [4.8, 0.59, 16.09], [3.52, 4.15, 16.15], [2.4, 6.24, 16.18], [2.4, 2.42, 16.18], [1.28, 0.69, 16.21], [4.8, 4.25, 16.26], [4.03, 1.33, 16.82], [0.51, 5.12, 17.06], [1.89, 2.74, 18.15], [3.17, 6.53, 18.4], [2.4, 3.61, 18.95], [1.12, 7.17, 19.01], [4.8, 1.61, 19.04], [4.8, 5.44, 19.04], [3.68, 3.7, 19.07], [2.4, 7.27, 19.12], [1.63, 4.34, 19.68], [2.91, 0.49, 19.93], [4.27, 5.78, 21.02], [0.75, 1.86, 21.25], [0.02, 6.62, 21.83], [3.5, 2.51, 21.85], [2.42, 4.61, 21.89], [2.4, 0.76, 21.92], [1.3, 6.69, 21.92], [4.78, 2.62, 21.95], [4.08, 7.37, 22.57], [0.47, 3.53, 22.71], [1.81, 1.16, 23.84], [3.06, 4.91, 24.17], [2.3, 2.02, 24.66], [0.98, 5.53, 24.7], [4.8, 0.07, 24.93], [4.71, 3.82, 24.66], [3.57, 2.12, 24.81], [2.26, 5.75, 24.74], [1.49, 2.74, 25.36], [2.68, 6.8, 25.31], [1.96, 13.5, 6.79], [3.33, 9.82, 6.93], [2.48, 14.45, 7.44], [1.22, 10.36, 7.46], [0.04, 12.43, 7.58], [0.03, 8.69, 7.7], [3.77, 14.59, 7.47], [2.5, 10.48, 7.62], [1.75, 15.28, 8.14], [2.93, 11.34, 8.49], [4.31, 8.95, 9.63], [0.77, 12.79, 9.78], [0.02, 9.85, 10.4], [3.53, 13.43, 10.4], [2.37, 7.85, 10.43], [2.41, 11.69, 10.43], [1.29, 9.96, 10.49], [0.0, 13.51, 10.52], [4.05, 10.6, 11.1], [0.52, 14.35, 11.34], [1.89, 11.99, 12.43], [3.17, 8.14, 12.67], [2.4, 12.86, 13.23], [1.12, 8.78, 13.28], [4.8, 10.87, 13.31], [4.8, 14.69, 13.31], [3.68, 12.96, 13.34], [2.4, 8.88, 13.4], [1.63, 13.6, 13.95], [2.91, 9.75, 14.2], [4.29, 15.01, 15.29], [0.77, 11.16, 15.54], [4.8, 8.23, 16.09], [3.52, 11.8, 16.15], [2.4, 13.89, 16.18], [2.4, 10.06, 16.18], [1.28, 8.33, 16.21], [4.8, 11.89, 16.26], [4.03, 8.97, 16.82], [0.51, 12.76, 17.06], [1.89, 10.38, 18.15], [3.17, 14.17, 18.4], [2.4, 11.25, 18.95], [1.12, 14.81, 19.01], [4.8, 9.26, 19.04], [4.8, 13.08, 19.04], [3.68, 11.35, 19.07], [2.4, 14.91, 19.12], [1.63, 11.99, 19.68], [2.91, 8.14, 19.93], [4.27, 13.42, 21.04], [0.79, 9.59, 21.23], [0.0, 14.24, 21.88], [3.53, 10.18, 21.83], [2.42, 12.25, 21.9], [2.42, 8.43, 21.87], [1.28, 14.31, 21.98], [0.01, 10.3, 21.95], [4.05, 14.95, 22.64], [0.48, 11.19, 22.76], [1.8, 8.85, 23.73], [3.02, 12.46, 24.25], [2.31, 9.6, 24.62], [0.98, 13.12, 24.9], [0.02, 7.69, 24.85], [4.73, 11.39, 24.72], [3.59, 9.71, 24.75], [2.27, 13.29, 24.88], [1.5, 10.19, 25.44], [2.76, 14.33, 25.45], [4.43, 14.92, 38.02], [3.58, 12.44, 38.07], [2.01, 14.82, 37.33], [1.15, 12.31, 37.18], [3.53, 11.27, 35.72], [4.49, 13.85, 35.72], [1.19, 11.3, 34.82], [2.13, 13.79, 34.76], [4.54, 14.84, 33.38], [3.59, 12.23, 33.33], [2.09, 14.8, 32.42], [1.13, 12.33, 32.38], [3.51, 11.23, 30.95], [4.51, 13.84, 30.89], [1.14, 11.29, 30.04], [2.17, 13.81, 29.99], [4.55, 14.89, 28.52], [3.56, 12.24, 28.43], [2.14, 14.94, 27.67], [1.11, 12.4, 27.76], [4.43, 4.73, 38.02], [3.58, 2.25, 38.07], [2.01, 4.63, 37.33], [1.15, 2.12, 37.18], [3.53, 1.08, 35.72], [4.49, 3.66, 35.72], [1.19, 1.11, 34.82], [2.13, 3.6, 34.76], [4.54, 4.65, 33.38], [3.59, 2.04, 33.33], [2.1, 4.61, 32.42], [1.14, 2.12, 32.39], [3.55, 1.02, 30.96], [4.52, 3.65, 30.91], [1.19, 1.13, 30.01], [2.18, 3.57, 30.02], [4.59, 4.64, 28.53], [3.74, 2.09, 28.46], [2.19, 4.8, 27.81], [1.31, 2.13, 27.66], [4.43, 9.83, 38.02], [3.58, 7.34, 38.07], [2.01, 9.73, 37.33], [1.15, 7.21, 37.18], [3.53, 6.18, 35.72], [4.49, 8.75, 35.72], [1.19, 6.2, 34.82], [2.13, 8.69, 34.76], [4.54, 9.75, 33.38], [3.59, 7.14, 33.33], [2.09, 9.7, 32.41], [1.13, 7.23, 32.38], [3.54, 6.12, 30.95], [4.49, 8.76, 30.91], [1.18, 6.21, 30.05], [2.15, 8.72, 29.98], [4.46, 9.76, 28.5], [3.8, 7.19, 28.47], [2.0, 9.96, 27.62], [1.35, 7.32, 27.69]], "largest_force_eV_per_A": 0.185}, "run_times": ["structure search with the learned potential PET-MAD and D3 (200 atoms): 979 s on 16 vCPUs (AMD EPYC).", "r²SCAN+rVV10 potentials and edges of a bulk crystal in our DFT code (10 atoms): 6 s on 16 vCPUs (AMD EPYC).", "HSE06 band edges of a bulk crystal in our DFT code (10 atoms): 7 s on 16 vCPUs (Intel Xeon).", "r²SCAN+rVV10 relaxation of a slab in our DFT code, 3 runs (60 to 200 atoms): 113 to 3,168 s each on 16 vCPUs (Intel Xeon).", "r²SCAN+rVV10 single point of a slab in our DFT code, 3 runs (60 to 200 atoms): 106 to 620 s each on 16 vCPUs (Intel Xeon)."]}